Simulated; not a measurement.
{"material": "F-43m GaP(110) on C2/c GdNbO₄(010)", "family": "junctions of semiconductors and insulators", "design": {"substrate": "GdNbO4", "film": "GaP", "fit": 1}, "method": "One abrupt interface between two stoichiometric slabs in vacuum, at 0 K, with the film strained to the substrate. Indices are on the axes of each space group's standard setting. Each crystal was relaxed beforehand in r²SCAN+rVV10 in VASP. The learned potential PET-MAD ranked its faces and endings, and with D3 chose the arrangement, and but for magnetic metals and some other magnets set the film's thinning and inner displacements and each slab's far face, which DFT holds as they are. r²SCAN+rVV10 in our DFT code (PAW, 480 eV, dipole correction) relaxed up to 6 Å on each side of the interface, and the same atoms of each slab alone, for up to three pairs of endings. The values are those of the pair with the highest work of separation less the cost of its two cuts, which is the potential's less what the bare slabs gain in DFT. Band edges are those of the unstrained bulk crystals in HSE06, plus any spin–orbit shift from r²SCAN in VASP, lined up by the atoms' potentials in each slab's middle, and followed to the interface along any field there.", "check_against_measurements": {"summary": "The valence offsets were compared with published measurements on 103 pairs, whatever face was measured, and the conduction offsets on 40, many of them derived from measured gaps. They were 0.91 and 0.93 eV off (root mean square). Half of the valence offsets were within 0.38 eV, but 19 missed by over 1 eV, and the worst by 3.9 eV. Sorted afterwards, those with a face that is said to be made neutral by a partly filled plane, or with a warning of a field, did no better than predicting no change, and those with a gap of over 6 eV were about 1.2 eV off. The work and the dipole are unchecked. About a fifth of the library was added after this comparison: most of its magnets, ordered alloys and semimetals, every crystal of over 24 atoms, and those with Pr, Nd or a noble gas.", "properties": {"valence offset": {"bar": "missed, with a mean error in a change of 0.92 eV, against a bar of 0.35 and 1.76 for predicting no change", "least_change_taken_as_resolved": "0.95 eV"}, "conduction offset": {"bar": "missed, with a mean error in a change of 0.70 eV, against a bar of 0.35 and 1.42 for predicting no change", "least_change_taken_as_resolved": "0.95 eV"}}}, "known_limit": "Where our DFT code holds a lanthanide's 4f shell in the core, it uses pslibrary's PAW files with an added f projector. That projector was set by agreement with VASP, so a repeat in VASP isn't wholly independent. Our DFT code often warns that a k-mesh, which is shifted off Γ, lacks the crystal's symmetry. For 107 bulk crystals with that warning, the HSE06 gaps were within 0.1 eV of VASP's. Its effect on the slabs is untested.", "warnings": ["The 4f electrons of Gd are held in the core, as for a trivalent atom, by pslibrary's PAW files with an added f projector that was set by agreement with VASP.", "Nothing tests how far the two crystals would react in time, or whether this interface could be grown. Other faces, endings or oxygen contents can give very different values."], "substrate": {"formula": "GdNbO4", "space_group": "C2/c", "lattice_lengths_A": [7.089, 11.015, 5.095], "face": "(010)", "cells_in_the_ending": 1, "outer_planes_before_relaxing": "O₂, GdNb at 1.0 Å, O₂ at 2.0 Å, O₂ at 2.7 Å", "on_the_relaxed_bare_face": "each element's outermost atom lies at a depth of 0.0 Å for O, 1.0 Å for Gd and 1.1 Å for Nb", "hse06_gap_eV": 5.19, "r2scan_rvv10_gap_without_spin_orbit_coupling_eV": 4.12, "spin_orbit_coupling_included": true, "bare_ionisation_energy_eV": 8.29, "bare_electron_affinity_eV": 3.11}, "film": {"formula": "GaP", "space_group": "F-43m", "lattice_lengths_A": [5.434, 5.434, 5.434], "face": "(110)", "cells_in_the_ending": 1, "outer_planes_before_relaxing": "GaP, GaP at 1.9 Å", "on_the_relaxed_bare_face": "each element's outermost atom lies at a depth of 0.0 Å for P and 0.6 Å for Ga", "note": "The lattice lengths are the unstrained crystal's, and the bare levels the strained film's.", "hse06_gap_eV": 2.21, "r2scan_rvv10_gap_without_spin_orbit_coupling_eV": 1.79, "spin_orbit_coupling_included": true, "bare_ionisation_energy_eV": 5.7, "bare_electron_affinity_eV": 3.49}, "fit": "4 cells of GaP(110) on 3 of GdNbO₄(010), with [1-10] along [102], in 81.2 Å² and 224 atoms; the film is strained by +0.9% and −3.7% in the plane and +1.1% along its normal", "values": {"valence_offset_eV": 3.36, "conduction_offset_eV": 0.39, "work_of_separation_J_per_m2": 0.54, "shortest_distance_across_A": 2.05, "interface_dipole_eV": 0.77, "alignment": "staggered (type II), with the lower conduction edge in GdNbO₄ and the higher valence edge in GaP"}, "standard_errors": {}, "definitions": {"valence_offset_eV": "The film's valence edge less the substrate's.", "conduction_offset_eV": "The film's conduction edge less the substrate's.", "work_of_separation_J_per_m2": "The energy to part the interface into two relaxed slabs, with the film still strained.", "shortest_distance_across_A": "The shortest distance between an atom of the substrate and one of the film.", "interface_dipole_eV": "How far joining raises the film's levels against the substrate's, from where a common vacuum level puts them."}, "search": ["the learned potential PET-MAD, with D3's dispersion, relaxed 32 placings, and has a work of separation of 0.56 J/m² for this one", "GdNbO₄ ends, before relaxing and in one cell of its face, in O₂, GdNb at 1.0 Å, O₂ at 2.0 Å, O₂ at 2.7 Å", "GaP ends, before relaxing and in one cell of its face, in GaP, GaP at 1.9 Å", "the potential has no spin, and was given Y in place of Gd"], "other_endings": [], "bonding": "shortest distance across 2.05 Å (Ga–O, the film's atom first); contacts within 1.17 times their covalent radii and 0.7 Å of both atoms' shortest: Ga–O 3.7 per nm² at 2.05–2.08 Å, P–Gd 4.9 per nm² at 3.20–3.27 Å, Ga–Gd 1.2 per nm² at 3.38 Å", "structure": {"cell_A": [[5.493, 5.31, 0.0], [-9.792, 5.31, 0.0], [0.0, 0.0, 53.76]], "symbols": "O O Gd Nb O O O O Nb Gd O O O O Gd Nb O O O O Nb Gd O O O O Gd Nb O O O O Nb Gd O O O O Gd Nb O O O O Nb Gd O O O O Gd Nb O O O O Nb Gd O O O O Gd Nb O O O O Nb Gd O O O O Gd Nb O O O O Nb Gd O O O O Gd Nb O O O O Nb Gd O O O O Gd Nb O O O O Nb Gd O O O O Gd Nb O O O O Nb Gd O O O O Gd Nb O O O O Nb Gd O O O O Gd Nb O O O O Nb Gd O O Ga P Ga P Ga P Ga P Ga P Ga P Ga P Ga P Ga P Ga P Ga P Ga P Ga P Ga P Ga P Ga P Ga P Ga P Ga P Ga P Ga P Ga P Ga P Ga P Ga P Ga P Ga P Ga P Ga P Ga P Ga P Ga P Ga P Ga P Ga P Ga P Ga P Ga P Ga P Ga P", "substrate_atoms": 144, "positions_from_the_learned_potential_A": [[-4.95, 4.22, 6.6], [-1.89, 6.41, 6.6], [-3.22, 7.97, 7.58], [-0.88, 5.31, 7.64], [-7.19, 4.04, 8.46], [0.35, 6.58, 8.46], [-2.25, 6.63, 9.27], [-4.19, 9.3, 9.27], [-3.42, 5.31, 10.05], [-0.68, 7.97, 10.29], [-4.64, 6.16, 11.16], [-7.3, 4.46, 11.16], [-2.03, 7.12, 12.04], [-4.42, 8.81, 12.04], [-5.97, 5.31, 12.93], [-3.22, 7.96, 13.18], [-4.38, 6.67, 14.0], [-2.07, 9.26, 14.0], [-5.02, 3.95, 14.71], [-1.83, 6.67, 14.71], [-0.68, 7.96, 15.53], [-3.42, 5.31, 15.77], [-1.87, 8.81, 16.67], [0.52, 7.12, 16.67], [-4.78, 4.47, 17.55], [-2.07, 6.15, 17.55], [-3.22, 7.96, 18.44], [-0.88, 5.31, 18.69], [-7.12, 4.01, 19.51], [0.27, 6.61, 19.51], [-2.27, 6.61, 20.21], [-4.18, 9.32, 20.21], [-3.42, 5.31, 21.03], [-0.68, 7.96, 21.28], [-4.62, 6.15, 22.18], [-7.32, 4.47, 22.18], [-2.01, 7.14, 23.05], [-4.45, 8.84, 23.07], [-5.99, 5.31, 23.89], [-3.22, 7.98, 24.16], [-4.43, 6.68, 24.91], [-2.07, 9.29, 25.01], [-4.93, 3.95, 25.63], [-1.91, 6.67, 25.64], [-0.65, 7.95, 26.38], [-3.39, 5.28, 26.46], [-1.57, 9.0, 27.65], [0.25, 6.94, 27.52], [-4.55, 9.53, 6.6], [-6.99, 6.41, 6.6], [1.47, 2.66, 7.58], [-5.97, 5.31, 7.64], [3.0, 4.04, 8.46], [-4.74, 6.58, 8.46], [-7.35, 6.63, 9.27], [0.51, 3.99, 9.27], [-8.52, 5.31, 10.05], [-5.77, 7.97, 10.29], [0.06, 0.85, 11.16], [2.89, 4.46, 11.16], [-7.13, 7.12, 12.04], [0.28, 3.5, 12.04], [4.22, 5.31, 12.93], [1.47, 2.66, 13.18], [0.32, 1.36, 14.0], [2.62, 3.95, 14.0], [-4.62, 9.26, 14.71], [-6.92, 6.67, 14.71], [-5.77, 7.96, 15.53], [-8.52, 5.31, 15.77], [2.83, 3.5, 16.67], [-4.58, 7.12, 16.67], [-4.38, 9.78, 17.55], [-7.16, 6.15, 17.55], [1.47, 2.66, 18.44], [-5.97, 5.31, 18.69], [3.07, 4.01, 19.51], [-4.82, 6.61, 19.51], [-7.37, 6.61, 20.21], [0.52, 4.01, 20.21], [-8.52, 5.31, 21.03], [-5.77, 7.96, 21.28], [0.08, 0.84, 22.18], [2.87, 4.47, 22.18], [-7.11, 7.13, 23.11], [0.27, 3.48, 23.09], [4.22, 5.31, 23.93], [1.48, 2.66, 24.23], [0.28, 1.35, 25.06], [2.68, 3.94, 25.03], [-4.55, 9.25, 25.82], [-7.0, 6.69, 25.83], [-5.77, 7.97, 26.59], [-8.54, 5.34, 26.82], [3.0, 3.72, 27.66], [-4.61, 6.75, 27.56], [0.15, 4.22, 6.6], [3.2, 6.41, 6.6], [-3.62, 2.66, 7.58], [4.22, 5.31, 7.64], [-2.1, 4.04, 8.46], [-0.05, 1.27, 8.46], [2.84, 6.63, 9.27], [-4.59, 3.99, 9.27], [1.67, 5.31, 10.05], [-1.07, 2.66, 10.29], [0.45, 6.16, 11.16], [-2.21, 4.46, 11.16], [-2.43, 1.81, 12.04], [-4.82, 3.5, 12.04], [-0.88, 5.31, 12.93], [-3.62, 2.66, 13.18], [0.72, 6.67, 14.0], [-2.47, 3.95, 14.0], [0.08, 3.95, 14.71], [-2.23, 1.36, 14.71], [-1.07, 2.66, 15.53], [1.67, 5.31, 15.77], [-2.27, 3.5, 16.67], [0.12, 1.81, 16.67], [0.32, 4.47, 17.55], [3.03, 6.15, 17.55], [-3.62, 2.66, 18.44], [4.22, 5.31, 18.69], [-2.03, 4.01, 19.51], [-0.12, 1.3, 19.51], [2.82, 6.61, 20.21], [-4.57, 4.01, 20.21], [1.67, 5.31, 21.03], [-1.07, 2.66, 21.28], [0.48, 6.15, 22.18], [-2.23, 4.47, 22.18], [-2.4, 1.77, 23.03], [-4.83, 3.5, 23.01], [-0.85, 5.31, 23.86], [-3.63, 2.63, 24.1], [0.68, 6.67, 24.94], [-2.38, 3.91, 24.87], [0.15, 3.95, 25.75], [-2.32, 1.36, 25.74], [-1.13, 2.68, 26.48], [1.63, 5.34, 26.77], [-2.2, 3.75, 27.47], [-0.15, 1.66, 27.75], [-4.09, 3.19, 46.55], [-3.5, 5.34, 47.16], [-4.22, 6.23, 45.08], [-2.99, 1.9, 44.97], [-3.84, 2.93, 43.03], [-3.38, 5.24, 43.08], [-4.22, 6.23, 41.12], [-2.98, 1.9, 41.12], [-3.83, 2.91, 39.18], [-3.37, 5.22, 39.18], [-4.22, 6.23, 37.24], [-2.98, 1.9, 37.24], [-3.83, 2.91, 35.29], [-3.37, 5.22, 35.3], [-4.16, 6.17, 33.26], [-3.05, 1.99, 33.3], [-3.83, 2.91, 31.18], [-3.42, 5.28, 31.16], [-4.65, 6.73, 29.57], [-2.89, 1.68, 29.4], [-4.86, 9.83, 46.55], [0.03, 1.36, 47.16], [-0.7, 2.24, 45.08], [-3.76, 8.54, 44.97], [-4.61, 9.57, 43.03], [0.14, 1.26, 43.08], [-0.69, 2.25, 41.12], [-3.76, 8.54, 41.12], [-4.6, 9.55, 39.18], [0.16, 1.24, 39.18], [-0.69, 2.25, 37.24], [-3.76, 8.54, 37.24], [-4.6, 9.55, 35.29], [0.16, 1.24, 35.3], [-0.76, 2.34, 33.42], [-3.7, 8.48, 33.41], [-4.58, 9.61, 31.58], [0.13, 1.26, 31.6], [-0.65, 2.22, 29.64], [-4.0, 8.95, 29.48], [-1.34, 5.85, 46.55], [-0.75, 8.0, 47.16], [-1.47, 8.88, 45.08], [-0.24, 4.56, 44.97], [-1.09, 5.58, 43.03], [-0.64, 7.9, 43.08], [-1.47, 8.89, 41.12], [-0.23, 4.56, 41.12], [-1.08, 5.57, 39.18], [-0.62, 7.88, 39.18], [-1.47, 8.89, 37.24], [-0.23, 4.56, 37.24], [-1.08, 5.57, 35.29], [-0.62, 7.88, 35.3], [-1.41, 8.82, 33.31], [-0.31, 4.64, 33.3], [-1.1, 5.56, 31.18], [-0.63, 7.88, 31.27], [-1.72, 9.16, 29.62], [-0.08, 4.46, 29.36], [-7.61, 7.18, 46.55], [2.77, 4.02, 47.16], [2.05, 4.9, 45.08], [-6.51, 5.88, 44.97], [-7.36, 6.91, 43.03], [2.89, 3.91, 43.08], [2.05, 4.9, 41.12], [-6.5, 5.89, 41.12], [-7.35, 6.9, 39.18], [2.9, 3.9, 39.18], [2.05, 4.9, 37.24], [-6.5, 5.89, 37.24], [-7.35, 6.9, 35.29], [2.9, 3.9, 35.3], [1.98, 4.99, 33.45], [-6.45, 5.81, 33.42], [-7.4, 6.84, 31.58], [2.97, 3.78, 31.75], [2.01, 4.92, 30.09], [-6.86, 6.13, 29.47]], "relaxed_positions_A": [[-4.95, 4.22, 6.6], [-1.89, 6.41, 6.6], [-3.22, 7.97, 7.58], [-0.88, 5.31, 7.64], [-7.19, 4.04, 8.46], [0.35, 6.58, 8.46], [-2.25, 6.63, 9.27], [-4.19, 9.3, 9.27], [-3.42, 5.31, 10.05], [-0.68, 7.97, 10.29], [-4.64, 6.16, 11.16], [-7.3, 4.46, 11.16], [-2.03, 7.12, 12.04], [-4.42, 8.81, 12.04], [-5.97, 5.31, 12.93], [-3.22, 7.96, 13.18], [-4.38, 6.67, 14.0], [-2.07, 9.26, 14.0], [-5.02, 3.95, 14.71], [-1.83, 6.67, 14.71], [-0.68, 7.96, 15.53], [-3.42, 5.31, 15.77], [-1.87, 8.81, 16.67], [0.52, 7.12, 16.67], [-4.78, 4.47, 17.55], [-2.07, 6.15, 17.55], [-3.22, 7.96, 18.44], [-0.88, 5.31, 18.69], [-7.12, 4.01, 19.51], [0.27, 6.61, 19.51], [-2.27, 6.61, 20.21], [-4.18, 9.32, 20.21], [-3.42, 5.31, 21.03], [-0.68, 7.96, 21.28], [-4.62, 6.15, 22.18], [-7.32, 4.47, 22.18], [-2.03, 7.14, 23.04], [-4.43, 8.83, 23.07], [-6.0, 5.32, 23.95], [-3.22, 7.97, 24.2], [-4.42, 6.68, 24.94], [-2.07, 9.28, 25.04], [-4.92, 3.94, 25.67], [-1.92, 6.67, 25.67], [-0.67, 7.96, 26.44], [-3.39, 5.28, 26.59], [-1.57, 8.99, 27.71], [0.22, 6.95, 27.58], [-4.55, 9.53, 6.6], [-6.99, 6.41, 6.6], [1.47, 2.66, 7.58], [-5.97, 5.31, 7.64], [3.0, 4.04, 8.46], [-4.74, 6.58, 8.46], [-7.35, 6.63, 9.27], [0.51, 3.99, 9.27], [-8.52, 5.31, 10.05], [-5.77, 7.97, 10.29], [0.06, 0.85, 11.16], [2.89, 4.46, 11.16], [-7.13, 7.12, 12.04], [0.28, 3.5, 12.04], [4.22, 5.31, 12.93], [1.47, 2.66, 13.18], [0.32, 1.36, 14.0], [2.62, 3.95, 14.0], [-4.62, 9.26, 14.71], [-6.92, 6.67, 14.71], [-5.77, 7.96, 15.53], [-8.52, 5.31, 15.77], [2.83, 3.5, 16.67], [-4.58, 7.12, 16.67], [-4.38, 9.78, 17.55], [-7.16, 6.15, 17.55], [1.47, 2.66, 18.44], [-5.97, 5.31, 18.69], [3.07, 4.01, 19.51], [-4.82, 6.61, 19.51], [-7.37, 6.61, 20.21], [0.52, 4.01, 20.21], [-8.52, 5.31, 21.03], [-5.77, 7.96, 21.28], [0.08, 0.84, 22.18], [2.87, 4.47, 22.18], [-7.13, 7.13, 23.1], [0.29, 3.47, 23.09], [4.22, 5.31, 23.99], [1.48, 2.66, 24.27], [0.29, 1.36, 25.09], [2.68, 3.94, 25.05], [-4.55, 9.24, 25.83], [-7.0, 6.69, 25.84], [-5.78, 7.98, 26.63], [-8.53, 5.34, 26.92], [3.01, 3.7, 27.72], [-4.64, 6.8, 27.62], [0.15, 4.22, 6.6], [3.2, 6.41, 6.6], [-3.62, 2.66, 7.58], [4.22, 5.31, 7.64], [-2.1, 4.04, 8.46], [-0.05, 1.27, 8.46], [2.84, 6.63, 9.27], [-4.59, 3.99, 9.27], [1.67, 5.31, 10.05], [-1.07, 2.66, 10.29], [0.45, 6.16, 11.16], [-2.21, 4.46, 11.16], [-2.43, 1.81, 12.04], [-4.82, 3.5, 12.04], [-0.88, 5.31, 12.93], [-3.62, 2.66, 13.18], [0.72, 6.67, 14.0], [-2.47, 3.95, 14.0], [0.08, 3.95, 14.71], [-2.23, 1.36, 14.71], [-1.07, 2.66, 15.53], [1.67, 5.31, 15.77], [-2.27, 3.5, 16.67], [0.12, 1.81, 16.67], [0.32, 4.47, 17.55], [3.03, 6.15, 17.55], [-3.62, 2.66, 18.44], [4.22, 5.31, 18.69], [-2.03, 4.01, 19.51], [-0.12, 1.3, 19.51], [2.82, 6.61, 20.21], [-4.57, 4.01, 20.21], [1.67, 5.31, 21.03], [-1.07, 2.66, 21.28], [0.48, 6.15, 22.18], [-2.23, 4.47, 22.18], [-2.43, 1.78, 23.03], [-4.82, 3.51, 23.02], [-0.85, 5.31, 23.92], [-3.63, 2.64, 24.15], [0.68, 6.68, 24.97], [-2.4, 3.91, 24.9], [0.16, 3.94, 25.76], [-2.31, 1.36, 25.74], [-1.1, 2.66, 26.51], [1.63, 5.35, 26.85], [-2.16, 3.71, 27.52], [-0.15, 1.67, 27.81], [-4.1, 3.21, 46.66], [-3.51, 5.36, 47.27], [-4.23, 6.24, 45.18], [-3.0, 1.92, 45.08], [-3.85, 2.94, 43.14], [-3.4, 5.26, 43.18], [-4.23, 6.25, 41.23], [-2.99, 1.92, 41.23], [-3.84, 2.93, 39.29], [-3.38, 5.24, 39.29], [-4.23, 6.25, 37.34], [-2.99, 1.92, 37.35], [-3.84, 2.93, 35.4], [-3.38, 5.24, 35.4], [-4.17, 6.19, 33.38], [-3.06, 2.0, 33.4], [-3.83, 2.91, 31.29], [-3.43, 5.29, 31.24], [-4.65, 6.74, 29.69], [-2.92, 1.72, 29.46], [-4.88, 9.85, 46.66], [0.01, 1.38, 47.27], [-0.71, 2.26, 45.18], [-3.78, 8.55, 45.08], [-4.63, 9.58, 43.14], [0.12, 1.27, 43.18], [-0.71, 2.26, 41.23], [-3.77, 8.56, 41.23], [-4.62, 9.57, 39.29], [0.14, 1.26, 39.29], [-0.71, 2.26, 37.34], [-3.77, 8.56, 37.35], [-4.62, 9.57, 35.4], [0.14, 1.26, 35.4], [-0.78, 2.35, 33.53], [-3.71, 8.5, 33.5], [-4.58, 9.63, 31.67], [0.11, 1.28, 31.69], [-0.68, 2.25, 29.74], [-4.0, 8.97, 29.55], [-1.36, 5.86, 46.66], [-0.76, 8.01, 47.27], [-1.49, 8.9, 45.18], [-0.26, 4.57, 45.08], [-1.11, 5.6, 43.14], [-0.65, 7.91, 43.18], [-1.48, 8.9, 41.23], [-0.25, 4.57, 41.23], [-1.1, 5.58, 39.29], [-0.64, 7.89, 39.29], [-1.48, 8.9, 37.34], [-0.25, 4.57, 37.35], [-1.1, 5.58, 35.4], [-0.64, 7.89, 35.4], [-1.42, 8.84, 33.42], [-0.33, 4.65, 33.4], [-1.09, 5.57, 31.3], [-0.64, 7.88, 31.37], [-1.72, 9.16, 29.74], [-0.09, 4.49, 29.43], [-7.63, 7.19, 46.66], [2.76, 4.03, 47.27], [2.03, 4.91, 45.18], [-6.53, 5.9, 45.08], [-7.37, 6.93, 43.14], [2.87, 3.93, 43.18], [2.04, 4.92, 41.23], [-6.52, 5.9, 41.23], [-7.37, 6.91, 39.29], [2.89, 3.91, 39.29], [2.04, 4.92, 37.34], [-6.52, 5.9, 37.35], [-7.37, 6.91, 35.4], [2.89, 3.91, 35.4], [1.97, 4.99, 33.55], [-6.46, 5.83, 33.5], [-7.41, 6.85, 31.66], [2.97, 3.79, 31.83], [2.0, 4.95, 30.19], [-6.87, 6.12, 29.54]], "largest_force_eV_per_A": 0.068}, "run_times": ["structure search with the learned potential PET-MAD and D3 (224 atoms): 499 s on 16 vCPUs (AMD EPYC).", "r²SCAN+rVV10 potentials and edges of a bulk crystal in our DFT code (12 atoms): 18 s on 16 vCPUs (AMD EPYC).", "HSE06 band edges of a bulk crystal in our DFT code (12 atoms): 48 s on 16 vCPUs (AMD EPYC).", "r²SCAN+rVV10 potentials and edges of a bulk crystal in our DFT code (2 atoms): 3 s on 16 vCPUs (AMD EPYC).", "HSE06 band edges of a bulk crystal in our DFT code (2 atoms): 8 s on 16 vCPUs (Intel Xeon).", "r²SCAN+rVV10 relaxation of a slab in our DFT code, 4 runs (144 to 224 atoms): 373 to 6,226 s each on 16 vCPUs (AMD EPYC, Intel Xeon).", "r²SCAN+rVV10 single point of a slab in our DFT code, 2 runs (144 to 224 atoms): 389 to 786 s each on 16 vCPUs (AMD EPYC, Intel Xeon).", "r²SCAN+rVV10 relaxation of a slab in our DFT code (80 atoms): 68 s on 16 vCPUs (Intel Xeon).", "r²SCAN+rVV10 single point of a slab in our DFT code (80 atoms): 68 s on 16 vCPUs (Intel Xeon)."]}